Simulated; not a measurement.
{"series": "Wet etching by HF₂⁻, with 3 further water molecules: Si–NHSiH₃, with NH₂ or OH on the centre", "what_changes": "the number of OH groups on the centre", "about": "These values are gathered from the members' own records, and the series may have further members that aren't given here. A pair of members is compared in the methods that have both. The methods disagree on it if two put it in opposite orders, each by more than any stated margin, and it's otherwise too close to tell if one is within that margin. Signs are counted likewise. A percentage is null where the mean size is within the margin. Agreement between methods doesn't show that they're right.", "quantities": [{"quantity": "the free-energy barrier at 25 °C, in kJ/mol, as the largest rise from the separate reactants, their complex or an intermediate", "methods_and_checks": ["Each cluster is a free molecule, whose name gives the bond that breaks after a dash, or as atoms 1 and 2 of its SMILES, and one step's rate isn't a film's etch rate. The functionals' values are def2-TZVPD single points by PySCF 2.15.1, in SMD water unless another continuum is named, on B3LYP-D4's structures, which a learned potential proposed, and with B3LYP-D4's vibrations. Any CCSD(T) is Psi4 1.11's DLPNO, with MP2's correction to the basis limit and ωB97M-V's solvation. The separate reactants are the cluster alone, and the etchant with its waters, each at 1 mol/L but for water, which is pure. Every method's barrier is along the path whose top is the lowest found by ωB97M-V, though it may start from a minimum beside that path, and every method's highest free energy is on that same path, which needn't be the lowest by the other methods. These calculations missed their check against measurements. ωB97M-V's barriers are 13 kJ/mol (17%) off on average for molecules in water, and order 49 of 53 clearly different pairs rightly, but its differences are about as far off as the measured ones are large. Against films' etch rates it's 27 kJ/mol (30%) off for Si, Ge and their compounds, and 44 (54%) too low for metals' oxides. It orders only 24 of 35 clear pairs of films rightly, and wrongly makes nitride faster than silica in dilute HF, and Ge slower than Si in H₂O₂."]}, {"quantity": "the path's highest free energy above the separate reactants at 25 °C, in kJ/mol", "methods_and_checks": ["Each cluster is a free molecule, whose name gives the bond that breaks after a dash, or as atoms 1 and 2 of its SMILES, and one step's rate isn't a film's etch rate. The functionals' values are def2-TZVPD single points by PySCF 2.15.1, in SMD water unless another continuum is named, on B3LYP-D4's structures, which a learned potential proposed, and with B3LYP-D4's vibrations. Any CCSD(T) is Psi4 1.11's DLPNO, with MP2's correction to the basis limit and ωB97M-V's solvation. The separate reactants are the cluster alone, and the etchant with its waters, each at 1 mol/L but for water, which is pure. Every method's barrier is along the path whose top is the lowest found by ωB97M-V, though it may start from a minimum beside that path, and every method's highest free energy is on that same path, which needn't be the lowest by the other methods. These calculations missed their check against measurements. ωB97M-V's barriers are 13 kJ/mol (17%) off on average for molecules in water, and order 49 of 53 clearly different pairs rightly, but its differences are about as far off as the measured ones are large. Against films' etch rates it's 27 kJ/mol (30%) off for Si, Ge and their compounds, and 44 (54%) too low for metals' oxides. It orders only 24 of 35 clear pairs of films rightly, and wrongly makes nitride faster than silica in dilute HF, and Ge slower than Si in H₂O₂."], "members": [{"member": "Si(NH₂)₃–NHSiH₃", "ωB97M-V": 50.3, "PBE0-D3(BJ)": 42.3, "r²SCAN-D4": 31.2, "LC-ωPBE-D3(BJ)": 47.6, "CCSD(T)": 58.0, "ωB97M-V in C-PCM": 62.1}, {"member": "Si(NH₂)₂(OH)–NHSiH₃", "PBE0-D3(BJ)": 52.0, "r²SCAN-D4": 39.2, "LC-ωPBE-D3(BJ)": 58.7, "CCSD(T)": 65.4, "ωB97M-V in C-PCM": 61.1}, {"member": "Si(NH₂)(OH)₂–NHSiH₃", "ωB97M-V": 38.3, "PBE0-D3(BJ)": 40.6, "r²SCAN-D4": 26.4, "LC-ωPBE-D3(BJ)": 41.2, "ωB97M-V in C-PCM": 43.5}, {"member": "Si(OH)₃–NHSiH₃", "ωB97M-V": 66.3, "PBE0-D3(BJ)": 60.8, "r²SCAN-D4": 45.4, "LC-ωPBE-D3(BJ)": 69.0, "CCSD(T)": 76.8, "ωB97M-V in C-PCM": 66.6}]}]}